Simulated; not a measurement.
{"interface": "Mo(110) under a silica sheet that faces it with 4 Si–H groups", "model": "One (111) layer of cristobalite, Si8O12 in a cell, with four methyl groups on its far side, stands for a low-k film. It takes the lattice of a slab of four metal layers, of which two are held. A real film is amorphous, porous and thicker, and a deposited metal can react with it.", "method": "Plane-wave PAW calculations in the DFT code, at 0 K and with no zero-point energy, in a cell 30 Å high with a dipole correction, and a smooth cutoff centred on 570 eV. The structures were relaxed in r²SCAN+rVV10, with 3×3 k-points and 0.25 eV of Gaussian smearing.", "no_result": "The sheet reacted with the metal in all 5 relaxations, so no work of adhesion of a whole sheet is given. That doesn't mean that it sticks poorly. They began from random placings of the whole sheet near the metal, which the learned potential PET-MAD and D3 relaxed first, unless that broke them all.", "lowest_end": {"bonds_broken": {"Si–H": 4}, "shortest_distance_to_the_metal_A": {"C": 5.08, "H": 1.82, "O": 2.34, "Si": 2.47}, "structure": {"about": "Relaxed in r²SCAN+rVV10, in Å.", "cell": [[5.445, 7.7, 0.0], [-7.26, 5.133, 0.0], [0.0, 0.0, 30.0]], "atoms": ["Mo -3.630 2.567 7.500", "Mo -4.537 1.284 9.723", "Mo -5.464 -0.006 11.937", "Mo -6.354 -1.208 14.092", "Mo -4.537 5.134 7.500", "Mo -5.445 3.850 9.723", "Mo -6.351 2.567 11.977", "Mo -7.232 1.317 14.142", "Mo 0.000 0.000 7.500", "Mo -0.907 -1.283 9.723", "Mo -1.816 -2.546 11.937", "Mo -2.739 -3.885 14.068", "Mo -0.907 2.567 7.500", "Mo -1.815 1.284 9.723", "Mo -2.722 0.003 11.955", "Mo -3.652 -1.320 14.142", "Mo -1.815 5.134 7.500", "Mo -2.722 3.850 9.723", "Mo -3.638 2.601 11.893", "Mo -4.509 1.311 14.068", "Mo -2.722 7.700 7.500", "Mo -3.630 6.417 9.723", "Mo -4.529 5.135 11.972", "Mo -5.466 3.850 14.222", "Mo 1.815 2.567 7.500", "Mo 0.908 1.284 9.723", "Mo 0.002 -0.024 11.965", "Mo -0.979 -1.306 14.092", "Mo 0.908 5.134 7.500", "Mo 0.000 3.850 9.723", "Mo -0.906 2.559 11.972", "Mo -1.830 1.248 14.110", "Mo 0.000 7.700 7.500", "Mo -0.907 6.417 9.723", "Mo -1.791 5.140 11.965", "Mo -2.669 3.905 14.178", "Mo -0.907 10.267 7.500", "Mo -1.815 8.984 9.723", "Mo -2.725 7.699 11.955", "Mo -3.601 6.443 14.110", "Mo 3.630 5.134 7.500", "Mo 2.723 3.850 9.723", "Mo 1.780 2.564 11.893", "Mo 0.874 1.215 14.178", "Mo 2.723 7.700 7.500", "Mo 1.815 6.417 9.723", "Mo 0.908 5.133 11.977", "Mo -0.006 3.870 14.222", "Si -6.195 5.460 16.553", "Si -8.947 6.307 17.980", "O -7.570 5.609 17.451", "O -5.008 5.981 17.560", "O -5.805 3.788 16.558", "H -7.609 7.219 15.206", "C -9.002 6.187 19.819", "H -8.143 6.693 20.265", "H -9.911 6.659 20.200", "H -8.989 5.150 20.159", "Si -11.555 5.652 16.397", "Si -13.710 7.606 17.312", "O -12.666 6.369 17.407", "O -10.206 5.509 17.330", "O -11.889 3.982 16.264", "H -10.484 7.437 15.100", "C -14.359 7.957 18.994", "H -15.300 8.501 18.934", "H -14.532 7.016 19.521", "H -13.652 8.555 19.573", "Si -3.735 9.010 16.397", "Si -6.296 10.391 17.312", "O -4.782 9.819 17.407", "O -2.272 9.882 16.264", "O -3.151 7.786 17.330", "H -5.061 7.406 15.100", "C -6.843 10.886 18.994", "H -7.670 11.592 18.934", "H -7.171 10.020 19.573", "H -6.014 11.363 19.521", "Si -9.027 9.155 16.553", "Si -10.743 11.467 17.980", "O -9.626 10.401 17.451", "O -7.321 9.345 16.558", "O -9.123 7.862 17.560", "H -11.157 9.901 15.206", "C -10.649 11.559 19.819", "H -11.396 12.258 20.200", "H -10.840 10.580 20.265", "H -9.667 11.892 20.159"]}}, "run_times": ["r²SCAN+rVV10 relaxation of a bulk crystal, in the DFT code (2 atoms): 9 s on 8 vCPUs (AMD EPYC).", "r²SCAN+rVV10 relaxation, in the DFT code (48 atoms): 11 s on one H200.", "relaxations with the learned potential PET-MAD and D3, and not DFT (88 atoms): 593 s on 16 vCPUs (Intel Xeon).", "r²SCAN+rVV10 relaxation, in the DFT code, 5 runs (88 atoms): 377 to 461 s each on 16 vCPUs (AMD EPYC)."]}